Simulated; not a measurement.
{"material": "P2₁/m V₂O₅(001) on C2/c LuNbO₄(22-1)", "family": "junctions of semiconductors and insulators", "design": {"substrate": "LuNbO4", "film": "V2O5", "fit": 1}, "method": "One abrupt interface between two stoichiometric slabs in vacuum, at 0 K, with the film strained to the substrate. Indices are on the axes of each space group's standard setting. Each crystal was relaxed beforehand in r²SCAN+rVV10 in VASP. The learned potential PET-MAD ranked its faces and endings, and with D3 chose the arrangement, and but for magnetic metals and some other magnets set the film's thinning and inner displacements and each slab's far face, which DFT holds as they are. r²SCAN+rVV10 in our DFT code (PAW, 480 eV, dipole correction) relaxed up to 6 Å on each side of the interface, and the same atoms of each slab alone, for up to three pairs of endings. The values are those of the pair with the highest work of separation less the cost of its two cuts, which is the potential's less what the bare slabs gain in DFT. Band edges are those of the unstrained bulk crystals in HSE06, plus any spin–orbit shift from r²SCAN in VASP, lined up by the atoms' potentials in each slab's middle, and followed to the interface along any field there.", "check_against_measurements": {"summary": "The valence offsets were compared with published measurements on 103 pairs, whatever face was measured, and the conduction offsets on 40, many of them derived from measured gaps. They were 0.91 and 0.93 eV off (root mean square). Half of the valence offsets were within 0.38 eV, but 19 missed by over 1 eV, and the worst by 3.9 eV. Sorted afterwards, those with a face that is said to be made neutral by a partly filled plane, or with a warning of a field, did no better than predicting no change, and those with a gap of over 6 eV were about 1.2 eV off. The work and the dipole are unchecked. About a fifth of the library was added after this comparison: most of its magnets, ordered alloys and semimetals, every crystal of over 24 atoms, and those with Pr, Nd or a noble gas.", "properties": {"valence offset": {"bar": "missed, with a mean error in a change of 0.92 eV, against a bar of 0.35 and 1.76 for predicting no change", "least_change_taken_as_resolved": "0.95 eV"}, "conduction offset": {"bar": "missed, with a mean error in a change of 0.70 eV, against a bar of 0.35 and 1.42 for predicting no change", "least_change_taken_as_resolved": "0.95 eV"}}}, "known_limit": "Where our DFT code holds a lanthanide's 4f shell in the core, it uses pslibrary's PAW files with an added f projector. That projector was set by agreement with VASP, so a repeat in VASP isn't wholly independent.", "warnings": ["The 4f electrons of Lu are held in the core, as for a trivalent atom, by pslibrary's PAW files with an added f projector that was set by agreement with VASP.", "Nothing tests how far the two crystals would react in time, or whether this interface could be grown. Other faces, endings or oxygen contents can give very different values."], "substrate": {"formula": "LuNbO4", "space_group": "C2/c", "lattice_lengths_A": [6.954, 10.71, 5.019], "face": "(22-1)", "cells_in_the_ending": 1, "outer_planes_before_relaxing": "O, O₃ at 1.1 Å, Lu₂Nb₂ at 1.7 Å, O₃ at 2.3 Å", "on_the_relaxed_bare_face": "each element's outermost atom lies at a depth of 0.0 Å for O, 1.7 Å for Nb and 1.9 Å for Lu", "hse06_gap_eV": 5.2, "r2scan_rvv10_gap_without_spin_orbit_coupling_eV": 4.1, "spin_orbit_coupling_included": true, "bare_ionisation_energy_eV": 8.29, "bare_electron_affinity_eV": 3.09}, "film": {"formula": "V2O5", "space_group": "P2_1/m", "lattice_lengths_A": [6.248, 3.549, 6.996], "face": "(001)", "cells_in_the_ending": 1, "outer_planes_before_relaxing": "O, VO at 1.5 Å, O₂ at 2.2 Å, V at 2.8 Å", "on_the_relaxed_bare_face": "each element's outermost atom lies at a depth of 0.0 Å for O and 1.5 Å for V", "note": "The lattice lengths are the unstrained crystal's, and the bare levels the strained film's.", "hse06_gap_eV": 2.83, "r2scan_rvv10_gap_without_spin_orbit_coupling_eV": 1.75, "spin_orbit_coupling_included": false, "bare_ionisation_energy_eV": 9.75, "bare_electron_affinity_eV": 6.92}, "fit": "2 cells of V₂O₅(001) on 1 of LuNbO₄(22-1), with [100] along [1-10], in 47.5 Å² and 168 atoms; the film is strained by +5.0% and +2.0% in the plane and −3.1% along its normal", "values": {"valence_offset_eV": -1.68, "conduction_offset_eV": -4.05, "work_of_separation_J_per_m2": 0.44, "shortest_distance_across_A": 2.37, "interface_dipole_eV": -0.23, "alignment": "staggered (type II), with the lower conduction edge in V₂O₅ and the higher valence edge in LuNbO₄"}, "standard_errors": {}, "definitions": {"valence_offset_eV": "The film's valence edge less the substrate's.", "conduction_offset_eV": "The film's conduction edge less the substrate's.", "work_of_separation_J_per_m2": "The energy to part the interface into two relaxed slabs, with the film still strained.", "shortest_distance_across_A": "The shortest distance between an atom of the substrate and one of the film.", "interface_dipole_eV": "How far joining raises the film's levels against the substrate's, from where a common vacuum level puts them."}, "search": ["the learned potential PET-MAD, with D3's dispersion, relaxed 32 placings, and has a work of separation of 0.65 J/m² for this one", "LuNbO₄ ends, before relaxing and in one cell of its face, in O, O₃ at 1.1 Å, Lu₂Nb₂ at 1.7 Å, O₃ at 2.3 Å", "V₂O₅ ends, before relaxing and in one cell of its face, in O, VO at 1.5 Å, O₂ at 2.2 Å, V at 2.8 Å"], "other_endings": [], "bonding": "shortest distance across 2.37 Å (O–Nb, the film's atom first); contacts within 1.17 times their covalent radii and 0.7 Å of both atoms' shortest: O–Nb 2.1 per nm² at 2.37 Å, O–Lu 2.1 per nm² at 2.41 Å", "structure": {"cell_A": [[6.385, 0.0, 0.0], [-0.114, 7.436, 0.0], [0.0, 0.0, 56.0]], "symbols": "O O O O Nb Lu Lu Nb O O O O O O O O Nb Lu Lu Nb O O O O O O O O Nb Lu Lu Nb O O O O O O O O Nb Lu Lu Nb O O O O O O O O Nb Lu Lu Nb O O O O O O O O Nb Lu Lu Nb O O O O O O O O Nb Lu Lu Nb O O O O O O V O O V O O V O O V O O O O V O O V O O V O O V O O O O V O O V O O V O O V O O O O V O O V O O V O O V O O O O V O O V O O V O O V O O O O V O O V O O V O O V O O", "substrate_atoms": 84, "positions_from_the_learned_potential_A": [[4.04, 3.95, 7.02], [2.68, 6.44, 8.07], [0.33, 4.42, 8.12], [0.21, 0.34, 8.25], [0.98, 6.11, 8.69], [4.4, 0.35, 8.91], [0.99, 2.43, 8.93], [4.39, 4.17, 8.69], [5.17, 2.45, 9.22], [5.03, 5.9, 9.46], [2.69, 3.79, 9.49], [2.45, 0.92, 9.91], [1.12, 5.86, 10.55], [0.73, 2.74, 11.02], [4.83, 0.65, 11.07], [4.63, 4.1, 11.4], [5.39, 2.41, 11.67], [2.36, 4.28, 11.68], [5.58, 6.09, 11.75], [2.54, 0.53, 11.76], [3.24, 6.29, 12.17], [3.16, 2.24, 12.36], [0.83, 0.28, 12.43], [0.47, 4.61, 12.91], [5.58, 2.14, 13.48], [5.22, 6.49, 13.94], [2.9, 4.46, 14.0], [2.81, 0.47, 14.23], [3.5, 6.19, 14.57], [0.5, 0.62, 14.64], [3.72, 2.48, 14.67], [0.6, 4.34, 14.74], [1.41, 2.63, 15.08], [1.2, 6.07, 15.31], [5.27, 4.04, 15.37], [5.02, 0.96, 15.83], [3.63, 5.92, 16.4], [3.38, 2.84, 16.86], [1.06, 0.81, 16.91], [0.86, 4.25, 17.14], [1.66, 2.54, 17.48], [4.93, 4.41, 17.55], [1.77, 6.27, 17.59], [5.15, 0.69, 17.66], [5.84, 6.42, 18.0], [5.75, 2.42, 18.23], [3.43, 0.39, 18.28], [3.07, 4.75, 18.74], [1.8, 2.27, 19.31], [1.43, 6.63, 19.77], [5.49, 4.6, 19.83], [5.41, 0.61, 20.06], [6.1, 6.33, 20.4], [3.09, 0.76, 20.47], [6.32, 2.62, 20.51], [3.2, 4.48, 20.57], [4.0, 2.77, 20.91], [3.8, 6.21, 21.14], [1.48, 4.18, 21.2], [1.23, 1.1, 21.66], [6.2, 6.04, 22.21], [5.99, 2.94, 22.7], [3.69, 1.0, 22.76], [3.46, 4.37, 22.95], [4.28, 2.7, 23.39], [1.1, 4.57, 23.41], [4.34, 6.4, 23.51], [1.4, 0.82, 23.49], [2.07, 6.56, 23.71], [1.99, 2.58, 24.05], [6.08, 0.48, 24.12], [5.56, 4.78, 24.57], [4.36, 2.28, 25.22], [3.99, 6.9, 25.67], [1.67, 4.75, 25.59], [1.65, 0.79, 25.94], [2.27, 6.46, 26.42], [5.8, 0.81, 26.31], [2.39, 2.87, 26.22], [5.68, 4.56, 26.46], [0.23, 2.92, 26.8], [0.04, 6.27, 26.85], [3.92, 4.26, 26.9], [2.56, 6.53, 28.12], [1.65, 6.57, 48.98], [3.84, 6.62, 47.59], [2.05, 6.58, 47.47], [2.07, 1.01, 46.89], [0.07, 6.57, 46.81], [4.95, 6.48, 46.21], [4.73, 1.05, 45.89], [2.54, 6.58, 45.26], [2.32, 1.14, 44.95], [0.81, 1.04, 44.38], [5.2, 6.62, 44.27], [5.21, 1.08, 43.68], [3.44, 1.0, 43.56], [1.55, 6.5, 42.23], [5.63, 1.12, 42.17], [3.74, 6.62, 40.83], [1.95, 6.56, 40.7], [1.97, 1.02, 40.12], [-0.05, 6.66, 40.04], [4.84, 6.48, 39.43], [4.63, 1.04, 39.09], [2.51, 6.58, 38.52], [2.3, 1.14, 38.18], [0.8, 0.96, 37.58], [5.16, 6.6, 37.5], [5.19, 1.06, 36.92], [3.4, 1.0, 36.78], [1.51, 6.5, 35.45], [5.59, 1.12, 35.39], [3.7, 6.6, 34.03], [1.89, 6.54, 33.93], [1.92, 0.98, 33.36], [-0.07, 6.58, 33.23], [4.79, 6.56, 32.67], [4.58, 1.01, 32.29], [2.43, 6.57, 31.69], [2.15, 1.12, 31.44], [0.67, 1.02, 30.81], [5.01, 6.61, 30.7], [4.98, 1.01, 30.15], [3.26, 1.07, 29.98], [5.41, 1.01, 28.59], [1.71, 2.85, 48.98], [3.9, 2.91, 47.59], [2.11, 2.86, 47.47], [2.01, 4.72, 46.89], [0.12, 2.85, 46.81], [5.01, 2.77, 46.21], [4.67, 4.77, 45.89], [2.6, 2.86, 45.26], [2.27, 4.86, 44.95], [0.75, 4.76, 44.38], [5.26, 2.91, 44.27], [5.16, 4.8, 43.68], [3.39, 4.72, 43.56], [1.61, 2.78, 42.23], [5.57, 4.84, 42.17], [3.79, 2.9, 40.83], [2.01, 2.84, 40.7], [1.92, 4.74, 40.12], [0.01, 2.95, 40.04], [4.9, 2.76, 39.43], [4.57, 4.75, 39.09], [2.56, 2.87, 38.52], [2.24, 4.86, 38.18], [0.74, 4.68, 37.58], [5.22, 2.88, 37.5], [5.13, 4.78, 36.92], [3.35, 4.72, 36.78], [1.57, 2.78, 35.45], [5.53, 4.84, 35.39], [3.76, 2.87, 34.04], [1.95, 2.83, 33.94], [1.88, 4.71, 33.37], [-0.01, 2.86, 33.25], [4.86, 2.82, 32.68], [4.52, 4.73, 32.28], [2.43, 2.83, 31.73], [2.15, 4.85, 31.44], [0.64, 4.77, 30.91], [5.12, 2.85, 30.74], [4.95, 4.72, 30.23], [3.24, 4.61, 29.98], [5.6, 4.67, 28.77]], "relaxed_positions_A": [[4.04, 3.95, 7.02], [2.68, 6.44, 8.07], [0.33, 4.42, 8.12], [0.21, 0.34, 8.25], [0.98, 6.11, 8.69], [4.4, 0.35, 8.91], [0.99, 2.43, 8.93], [4.39, 4.17, 8.69], [5.17, 2.45, 9.22], [5.03, 5.9, 9.46], [2.69, 3.79, 9.49], [2.45, 0.92, 9.91], [1.12, 5.86, 10.55], [0.73, 2.74, 11.02], [4.83, 0.65, 11.07], [4.63, 4.1, 11.4], [5.39, 2.41, 11.67], [2.36, 4.28, 11.68], [5.58, 6.09, 11.75], [2.54, 0.53, 11.76], [3.24, 6.29, 12.17], [3.16, 2.24, 12.36], [0.83, 0.28, 12.43], [0.47, 4.61, 12.91], [5.58, 2.14, 13.48], [5.22, 6.49, 13.94], [2.9, 4.46, 14.0], [2.81, 0.47, 14.23], [3.5, 6.19, 14.57], [0.5, 0.62, 14.64], [3.72, 2.48, 14.67], [0.6, 4.34, 14.74], [1.41, 2.63, 15.08], [1.2, 6.07, 15.31], [5.27, 4.04, 15.37], [5.02, 0.96, 15.83], [3.63, 5.92, 16.4], [3.38, 2.84, 16.86], [1.06, 0.81, 16.91], [0.86, 4.25, 17.14], [1.66, 2.54, 17.48], [4.93, 4.41, 17.55], [1.77, 6.27, 17.59], [5.15, 0.69, 17.66], [5.84, 6.42, 18.0], [5.75, 2.42, 18.23], [3.43, 0.39, 18.28], [3.07, 4.75, 18.74], [1.8, 2.27, 19.31], [1.43, 6.63, 19.77], [5.49, 4.6, 19.83], [5.41, 0.61, 20.06], [6.1, 6.33, 20.4], [3.09, 0.76, 20.47], [6.32, 2.62, 20.51], [3.2, 4.48, 20.57], [4.0, 2.77, 20.91], [3.8, 6.21, 21.14], [1.48, 4.18, 21.2], [1.23, 1.1, 21.66], [6.21, 6.06, 22.23], [5.99, 2.95, 22.69], [3.67, 0.98, 22.75], [3.45, 4.38, 22.97], [4.28, 2.7, 23.35], [1.11, 4.58, 23.37], [4.33, 6.41, 23.46], [1.4, 0.81, 23.47], [2.08, 6.56, 23.72], [1.96, 2.58, 24.04], [6.07, 0.49, 24.11], [5.56, 4.81, 24.53], [4.35, 2.3, 25.2], [3.99, 6.91, 25.66], [1.64, 4.76, 25.58], [1.64, 0.79, 25.94], [2.27, 6.45, 26.4], [5.81, 0.83, 26.22], [2.38, 2.88, 26.14], [5.68, 4.57, 26.38], [0.2, 2.92, 26.75], [0.0, 6.28, 26.85], [3.92, 4.27, 26.88], [2.54, 6.52, 28.11], [1.63, 6.56, 48.98], [3.82, 6.61, 47.59], [2.03, 6.57, 47.48], [2.05, 0.99, 46.89], [0.05, 6.56, 46.82], [4.93, 6.47, 46.21], [4.71, 1.04, 45.89], [2.53, 6.56, 45.26], [2.31, 1.13, 44.95], [0.79, 1.03, 44.39], [5.19, 6.61, 44.27], [5.2, 1.07, 43.69], [3.43, 0.99, 43.57], [1.54, 6.49, 42.23], [5.61, 1.11, 42.18], [3.72, 6.61, 40.84], [1.93, 6.54, 40.7], [1.96, 1.01, 40.13], [-0.06, 6.65, 40.04], [4.82, 6.47, 39.44], [4.61, 1.02, 39.09], [2.49, 6.57, 38.53], [2.28, 1.13, 38.19], [0.78, 0.95, 37.58], [5.14, 6.59, 37.5], [5.17, 1.05, 36.92], [3.39, 0.99, 36.79], [1.5, 6.49, 35.45], [5.57, 1.11, 35.4], [3.7, 6.59, 34.06], [1.88, 6.52, 33.94], [1.92, 0.96, 33.37], [-0.08, 6.55, 33.25], [4.79, 6.51, 32.68], [4.58, 1.0, 32.31], [2.46, 6.56, 31.74], [2.18, 1.1, 31.43], [0.69, 1.01, 30.81], [5.05, 6.59, 30.71], [5.04, 0.98, 30.15], [3.29, 1.03, 30.02], [5.43, 1.0, 28.6], [1.69, 2.84, 48.98], [3.88, 2.89, 47.59], [2.09, 2.85, 47.48], [1.99, 4.71, 46.89], [0.11, 2.84, 46.82], [4.99, 2.75, 46.21], [4.66, 4.76, 45.89], [2.58, 2.85, 45.26], [2.25, 4.85, 44.95], [0.74, 4.75, 44.39], [5.25, 2.9, 44.27], [5.14, 4.79, 43.69], [3.37, 4.7, 43.57], [1.59, 2.77, 42.23], [5.55, 4.83, 42.18], [3.78, 2.89, 40.84], [1.99, 2.83, 40.7], [1.9, 4.73, 40.13], [-0.01, 2.94, 40.04], [4.88, 2.75, 39.44], [4.55, 4.74, 39.09], [2.55, 2.86, 38.53], [2.22, 4.85, 38.19], [0.73, 4.66, 37.58], [5.2, 2.87, 37.5], [5.12, 4.77, 36.92], [3.33, 4.7, 36.79], [1.56, 2.77, 35.45], [5.51, 4.83, 35.4], [3.75, 2.86, 34.06], [1.95, 2.81, 33.94], [1.88, 4.69, 33.38], [-0.01, 2.84, 33.26], [4.86, 2.77, 32.68], [4.51, 4.72, 32.31], [2.47, 2.82, 31.76], [2.18, 4.83, 31.42], [0.66, 4.75, 30.89], [5.14, 2.84, 30.75], [5.02, 4.7, 30.22], [3.25, 4.62, 30.01], [5.58, 4.63, 28.75]], "largest_force_eV_per_A": 0.045}, "run_times": ["structure search with the learned potential PET-MAD and D3 (168 atoms): 500 s on 16 vCPUs (AMD EPYC).", "r²SCAN+rVV10 potentials and edges of a bulk crystal in our DFT code (12 atoms): 8 s on 16 vCPUs (AMD EPYC).", "HSE06 band edges of a bulk crystal in our DFT code (12 atoms): 42 s on 16 vCPUs (AMD EPYC).", "r²SCAN+rVV10 potentials and edges of a bulk crystal in our DFT code (14 atoms): 6 s on 16 vCPUs (AMD EPYC).", "HSE06 band edges of a bulk crystal in our DFT code (14 atoms): 11 s on 16 vCPUs (AMD EPYC).", "r²SCAN+rVV10 relaxation of a slab in our DFT code, 2 runs (84 to 168 atoms): 379 to 6,509 s each on 16 vCPUs (Intel Xeon).", "r²SCAN+rVV10 single point of a slab in our DFT code, 2 runs (84 to 168 atoms): 222 to 3,093 s each on 16 vCPUs (AMD EPYC, Intel Xeon).", "r²SCAN+rVV10 relaxation of a slab in our DFT code (84 atoms): 102 s on 16 vCPUs (Intel Xeon).", "r²SCAN+rVV10 single point of a slab in our DFT code (84 atoms): 54 s on 16 vCPUs (Intel Xeon)."]}